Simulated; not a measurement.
{"formula": "Y2RuRhGe2", "space_group": "Pmc2_1", "property": "Bader charges", "method": {"name": "r²SCAN, with Bader's analysis of the density", "program": "our DFT code", "known_error": "In our tests on over 100 crystals, our DFT code's and VASP's mean charges of an element differed by 0.01 e in the median, and by about 0.3 e at most, in perchlorates, where our DFT code's match a calculation with all the electrons."}, "notes": ["A Bader charge is not an oxidation state: in a salt it's usually smaller, and in an alloy it also counts how the atoms share the space.", "Our own script averages the atoms' charges, and gives any maximum of the density on a bond between two like atoms of a non-metal or metalloid to those atoms.", "Electrons between the atoms, as in an electride, count as an atom's unless the density has a maximum there."], "structure": {"cell": {"a": 4.363, "b": 7.345, "c": 6.992}, "sites": [["Y", "2a", 0, 0.0571, 0], ["Y", "2b", 0.5, 0.4428, 0.0155], ["Ru", "2a", 0, 0.3135, 0.6623], ["Rh", "2b", 0.5, 0.185, 0.3543], ["Ge", "2a", 0, 0.3607, 0.3057], ["Ge", "2b", 0.5, 0.1482, 0.7147]], "relaxed_in": "r²SCAN", "starting_structure": "a guess, made by putting other elements into another crystal's structure, and relaxing or resizing it with learned potentials"}, "values": {"mean_charges_e": {"Y": 1.66, "Ru": -1.04, "Rh": -1.12, "Ge": -0.58}, "mean_basin_volumes_Å3": {"Y": 15.1, "Ru": 21.6, "Rh": 21.8, "Ge": 19.3}}, "ground_state": {"method": "r²SCAN", "program": "our DFT code", "energy_above_hull_meV_per_atom": 11, "magnetic_order": "none"}, "run_times": {"this_property": ["Our DFT code, r²SCAN single point with Bader charges (12 atoms, 400 k-points): 23 s on 16 vCPUs (AMD EPYC)."]}}